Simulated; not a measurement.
{"material": "Pn-3m Cu₂O(110) on F-43m LiAlGe(110)", "family": "junctions of semiconductors and insulators", "design": {"substrate": "LiAlGe", "film": "Cu2O", "fit": 1}, "method": "One abrupt interface between two stoichiometric slabs in vacuum, at 0 K, with the film strained to the substrate. Indices are on the axes of each space group's standard setting. Each crystal was relaxed beforehand in r²SCAN+rVV10 in VASP. The learned potential PET-MAD ranked its faces and endings, and with D3 chose the arrangement, and but for magnetic metals and some other magnets set the film's thinning and inner displacements and each slab's far face, which DFT holds as they are. r²SCAN+rVV10 in our DFT code (PAW, 480 eV, dipole correction) relaxed up to 6 Å on each side of the interface, and the same atoms of each slab alone, for up to three pairs of endings. The values are those of the pair with the highest work of separation less the cost of its two cuts, which is the potential's less what the bare slabs gain in DFT. That pair's bare film is then compared, by its shape, with a table, made once beforehand, of the substrates that this library's calculations relaxed for the same cut of its face. Here the most like of them lies clearly above the lowest in a cell that tiles this one, of those with no more paired anions. So the film is also started from that lowest slab, strained to fit, and relaxed and run in the same way as the search's. It ends 0.18 J/m² lower, so the work of separation, the film's bare levels and the dipole are that film's. The field that carries the film's band edges to the interface in the joined cell is still fitted with the search's own film. Band edges are those of the unstrained bulk crystals in HSE06, plus any spin–orbit shift, lined up by the atoms' potentials in each slab's middle, and followed to the interface along any field there. The spin–orbit shifts of LiAlGe are HSE06's own, on that build. They're how far the whole zone's edges move, against the mean potential, when the coupling is turned on. The spin–orbit shifts of Cu₂O are from r²SCAN in VASP.", "check_against_measurements": {"summary": "The valence offsets were compared with published measurements on 103 pairs, whatever face was measured, and the conduction offsets on 40, many of them derived from measured gaps. They were 0.91 and 0.93 eV off (root mean square). Half of the valence offsets were within 0.38 eV, but 19 missed by over 1 eV, and the worst by 3.9 eV. Sorted afterwards, those with a face that is said to be made neutral by a partly filled plane, or with a warning of a field, did no better than predicting no change, and those with a gap of over 6 eV were about 1.2 eV off. The work and the dipole are unchecked. About a fifth of the library was added after this comparison: most of its magnets, ordered alloys and semimetals, every crystal of over 24 atoms, and those with Pr, Nd or a noble gas.", "properties": {"valence offset": {"bar": "missed, with a mean error in a change of 0.92 eV, against a bar of 0.35 and 1.76 for predicting no change", "least_change_taken_as_resolved": "0.95 eV"}, "conduction offset": {"bar": "missed, with a mean error in a change of 0.70 eV, against a bar of 0.35 and 1.42 for predicting no change", "least_change_taken_as_resolved": "0.95 eV"}}}, "known_limit": "Our DFT code often warns that a k-mesh, which is shifted off Γ, lacks the crystal's symmetry. For 107 bulk crystals with that warning, the HSE06 gaps were within 0.1 eV of VASP's. Its effect on the slabs is untested.", "warnings": ["Nothing tests how far the two crystals would react in time, or whether this interface could be grown. Other faces, endings or oxygen contents can give very different values."], "caution": "Some of these results are doubtful; see the notes after them.", "substrate": {"formula": "LiAlGe", "space_group": "F-43m", "lattice_lengths_A": [5.951, 5.951, 5.951], "face": "(110)", "cells_in_the_ending": 1, "outer_planes_before_relaxing": "LiAlGe, LiAlGe at 2.1 Å", "on_the_relaxed_bare_face": "each element's outermost atom lies at a depth of 0.0 Å for Li, 0.2 Å for Ge and 0.8 Å for Al", "hse06_gap_eV": 0.32, "r2scan_rvv10_gap_without_spin_orbit_coupling_eV": 0.25, "spin_orbit_coupling_included": true, "bare_ionisation_energy_eV": 3.89, "bare_electron_affinity_eV": 3.57}, "film": {"formula": "Cu2O", "space_group": "Pn-3m", "lattice_lengths_A": [4.24, 4.24, 4.24], "face": "(110)", "cells_in_the_ending": 1, "outer_planes_before_relaxing": "Cu, Cu₂O₂ at 1.5 Å, Cu₂ at 3.0 Å (the cut goes through a plane of Cu₂, and leaves it partly filled, with Cu)", "on_the_relaxed_bare_face": "each element's outermost atom lies at a depth of 0.0 Å for Cu and 0.5 Å for O", "note": "The lattice lengths are the unstrained crystal's, and the bare levels the strained film's.", "hse06_gap_eV": 1.95, "r2scan_rvv10_gap_without_spin_orbit_coupling_eV": 0.79, "spin_orbit_coupling_included": true, "bare_ionisation_energy_eV": 5.28, "bare_electron_affinity_eV": 3.33}, "fit": "1 cell of Cu₂O(110) on 1 of LiAlGe(110), with [001] along [1-10], in 25.0 Å² and 81 atoms; the film is strained by −0.8% and −0.8% in the plane and +1.3% along its normal", "values": {"valence_offset_eV": -1.02, "conduction_offset_eV": 0.6, "work_of_separation_J_per_m2": 1.68, "shortest_distance_across_A": 1.82, "interface_dipole_eV": 0.37, "alignment": "straddling (type I), with the lower conduction edge in LiAlGe and the higher valence edge in LiAlGe"}, "standard_errors": {}, "definitions": {"valence_offset_eV": "The film's valence edge less the substrate's.", "conduction_offset_eV": "The film's conduction edge less the substrate's.", "work_of_separation_J_per_m2": "The energy to part the interface into two relaxed slabs, with the film still strained.", "shortest_distance_across_A": "The shortest distance between an atom of the substrate and one of the film.", "interface_dipole_eV": "How far joining raises the film's levels against the substrate's, from where a common vacuum level puts them."}, "search": ["the learned potential PET-MAD, with D3's dispersion, relaxed 32 placings, and has a work of separation of 2.01 J/m² for this one, against its own bare slabs", "LiAlGe ends, before relaxing and in one cell of its face, in LiAlGe, LiAlGe at 2.1 Å", "Cu₂O ends, before relaxing and in one cell of its face, in Cu, Cu₂O₂ at 1.5 Å, Cu₂ at 3.0 Å (the cut goes through a plane of Cu₂, and leaves it partly filled, with Cu)"], "other_endings": [], "bonding": "shortest distance across 1.82 Å (O–Li, the film's atom first); contacts within 1.17 times their covalent radii and 0.7 Å of both atoms' shortest: O–Li 4.0 per nm² at 1.82 Å, Cu–Ge 4.0 per nm² at 2.30 Å, Cu–Al 4.0 per nm² at 2.49 Å", "structure": {"cell_A": [[4.208, 0.0, 0.0], [0.0, 5.951, 0.0], [0.0, 0.0, 60.48]], "symbols": "Li Al Ge Li Al Ge Li Al Ge Li Al Ge Li Al Ge Li Al Ge Li Al Ge Li Al Ge Li Al Ge Li Al Ge Li Al Ge Cu Cu Cu O O Cu Cu Cu Cu O O Cu Cu Cu Cu O O Cu Cu Cu Cu O O Cu Cu Cu Cu O O Cu Cu Cu Cu O O Cu Cu Cu Cu O O Cu Cu Cu Cu O O Cu", "substrate_atoms": 33, "positions_from_the_learned_potential_A": [[4.21, 5.79, 7.19], [4.21, 2.59, 7.97], [2.1, 1.44, 7.41], [2.1, 3.01, 9.65], [2.1, 0.06, 9.55], [0.0, 4.51, 9.59], [0.0, 5.95, 11.72], [0.0, 2.97, 11.71], [2.1, 1.48, 11.74], [2.1, 2.98, 13.82], [2.1, 0.0, 13.82], [0.0, 4.46, 13.82], [0.0, 5.95, 15.92], [0.0, 2.98, 15.92], [2.1, 1.49, 15.92], [2.1, 2.98, 18.03], [2.1, 0.0, 18.03], [0.0, 4.46, 18.03], [0.0, 0.0, 20.13], [0.0, 2.98, 20.13], [2.1, 1.49, 20.13], [2.1, 2.98, 22.24], [2.1, 5.95, 22.24], [0.0, 4.46, 22.24], [4.2, 5.95, 24.33], [0.0, 2.98, 24.35], [2.1, 1.48, 24.32], [2.12, 3.03, 26.35], [2.06, 0.02, 26.46], [4.19, 4.53, 26.46], [1.1, 5.14, 29.49], [0.05, 2.63, 28.05], [2.2, 1.43, 28.51], [1.55, 4.99, 53.29], [3.07, 3.4, 52.45], [3.07, 0.63, 52.45], [3.99, 4.99, 52.63], [1.93, 2.01, 52.58], [0.85, 2.01, 51.12], [0.64, 4.99, 50.96], [2.93, 0.51, 49.57], [2.93, 3.52, 49.57], [3.99, 2.02, 49.6], [1.83, 4.99, 49.55], [0.77, 4.99, 48.07], [0.77, 2.01, 48.07], [2.88, 3.5, 46.55], [2.88, 0.53, 46.55], [3.95, 4.99, 46.55], [1.81, 2.01, 46.55], [0.77, 2.01, 45.03], [0.77, 4.99, 45.03], [2.88, 0.52, 43.51], [2.88, 3.5, 43.51], [3.95, 2.01, 43.51], [1.81, 4.99, 43.51], [0.77, 4.99, 41.99], [0.77, 2.01, 41.99], [2.88, 3.5, 40.48], [2.88, 0.53, 40.47], [3.95, 4.99, 40.48], [1.81, 2.01, 40.48], [0.77, 2.01, 38.96], [0.77, 4.99, 38.96], [2.88, 0.52, 37.44], [2.88, 3.5, 37.44], [3.95, 2.01, 37.44], [1.81, 4.99, 37.44], [0.77, 4.99, 35.92], [0.77, 2.01, 35.92], [2.91, 3.5, 34.44], [2.9, 0.52, 34.45], [3.97, 4.99, 34.4], [1.84, 2.01, 34.44], [0.66, 2.01, 33.03], [0.66, 4.97, 32.79], [2.63, 0.5, 31.5], [2.65, 3.5, 31.53], [3.72, 2.01, 31.61], [1.59, 4.96, 31.22], [0.84, 1.98, 30.27]], "relaxed_positions_A": [[4.21, 5.79, 7.19], [4.21, 2.59, 7.97], [2.1, 1.44, 7.41], [2.1, 3.01, 9.65], [2.1, 0.06, 9.55], [0.0, 4.51, 9.59], [0.0, 5.95, 11.72], [0.0, 2.97, 11.71], [2.1, 1.48, 11.74], [2.1, 2.98, 13.82], [2.1, 0.0, 13.82], [0.0, 4.46, 13.82], [0.0, 5.95, 15.92], [0.0, 2.98, 15.92], [2.1, 1.49, 15.92], [2.1, 2.98, 18.03], [2.1, 0.0, 18.03], [0.0, 4.46, 18.03], [0.0, 0.0, 20.13], [0.0, 2.98, 20.13], [2.1, 1.49, 20.13], [2.1, 2.98, 22.24], [2.1, 5.95, 22.24], [0.0, 4.46, 22.24], [4.19, 5.94, 24.34], [-0.01, 2.97, 24.35], [2.1, 1.49, 24.33], [2.09, 3.04, 26.35], [2.04, 0.02, 26.44], [4.17, 4.54, 26.51], [1.13, 5.13, 29.49], [0.05, 2.62, 28.08], [2.19, 1.42, 28.51], [1.56, 4.98, 53.34], [3.08, 3.39, 52.5], [3.08, 0.62, 52.49], [4.01, 4.98, 52.67], [1.94, 2.01, 52.63], [0.87, 2.01, 51.16], [0.66, 4.98, 51.0], [2.95, 0.5, 49.62], [2.95, 3.51, 49.61], [4.01, 2.01, 49.65], [1.85, 4.99, 49.59], [0.79, 4.98, 48.11], [0.79, 2.0, 48.11], [2.9, 3.49, 46.59], [2.9, 0.52, 46.59], [3.97, 4.98, 46.59], [1.82, 2.0, 46.59], [0.79, 2.0, 45.08], [0.79, 4.98, 45.08], [2.9, 0.51, 43.56], [2.9, 3.49, 43.56], [3.97, 2.0, 43.56], [1.82, 4.98, 43.56], [0.79, 4.98, 42.04], [0.79, 2.0, 42.04], [2.9, 3.49, 40.52], [2.9, 0.52, 40.52], [3.97, 4.98, 40.52], [1.82, 2.0, 40.52], [0.79, 2.0, 39.0], [0.79, 4.98, 39.0], [2.9, 0.51, 37.48], [2.9, 3.49, 37.48], [3.97, 2.0, 37.48], [1.82, 4.98, 37.48], [0.79, 4.98, 35.97], [0.79, 2.0, 35.97], [2.92, 3.5, 34.48], [2.92, 0.51, 34.47], [4.0, 4.98, 34.43], [1.86, 2.0, 34.49], [0.69, 2.0, 33.07], [0.7, 4.96, 32.82], [2.66, 0.49, 31.55], [2.67, 3.48, 31.55], [3.74, 2.0, 31.65], [1.61, 4.94, 31.24], [0.88, 1.94, 30.33]], "largest_force_eV_per_A": 0.011}, "notes_on_the_results": {"warnings": ["Cu₂O's bare levels, and so the dipole, are those of its partly filled plane, and may be far from a real surface's. So may the line-up, where the crystals hardly bond.", "The joined cell has rearranged, moving an atom of Li in LiAlGe by 1.7 Å, and another search could end elsewhere.", "Alone, the slab of Cu₂O has rearranged, moving an atom of Cu by 1.8 Å. Its bare levels are that slab's, and the work is measured against it.", "The joined cell is the search's own, and wasn't started again from the lower bare film, so it may not be the lowest. A lower one would have a higher work, and could have another line-up and dipole.", "The comparison with measurements had each search's own bare slabs and joined cell, so it doesn't test a work that is found this way.", "The comparison with measurements had no search of the whole zone, and took every spin–orbit shift from r²SCAN, so it doesn't test how the edges of LiAlGe are found here."]}, "run_times": ["structure search with the learned potential PET-MAD and D3 (81 atoms): 116 s on 16 vCPUs (AMD EPYC).", "r²SCAN+rVV10 potentials and edges of a bulk crystal in our DFT code, 2 runs (3 to 6 atoms): 5 to 6 s each on 16 vCPUs (AMD EPYC).", "HSE06 band edges of a bulk crystal in our DFT code, 2 runs (3 to 6 atoms): 5 to 9 s each on 16 vCPUs (AMD EPYC).", "r²SCAN+rVV10 relaxation of a slab in our DFT code, 3 runs (33 to 81 atoms): 61 to 290 s each on 16 vCPUs (Intel Xeon).", "r²SCAN+rVV10 single point of a slab in our DFT code, 3 runs (33 to 81 atoms): 40 to 242 s each on 16 vCPUs (Intel Xeon).", "r²SCAN+rVV10 relaxation of the film that starts from the table's slab in our DFT code (48 atoms): 79 s on 16 vCPUs (Intel Xeon).", "r²SCAN+rVV10 single point of the film that starts from the table's slab in our DFT code (48 atoms): 50 s on 16 vCPUs (Intel Xeon).", "HSE06 band edges of LiAlGe, at listed points and over the zone, in our DFT code (3 atoms): 9 s on 16 vCPUs (Intel Xeon).", "HSE06 band edges of LiAlGe over the zone, without and with spin–orbit coupling, each started from r²SCAN, in our DFT code (3 atoms): 64 s on 16 vCPUs (Intel Xeon).", "HSE06 band edges of Cu₂O, at listed points and over the zone, in our DFT code (6 atoms): 9 s on 16 vCPUs (AMD EPYC)."]}